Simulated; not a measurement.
{"formula": "Cs4SrMg3F12", "space_group": "R-3m", "property": "Bader charges", "method": {"name": "r²SCAN, with Bader's analysis of the density", "program": "our DFT code", "known_error": "In our tests on over 100 crystals, our DFT code's and VASP's mean charges of an element differed by 0.01 e in the median, and by about 0.3 e at most, in perchlorates, where our DFT code's match a calculation with all the electrons."}, "notes": ["A Bader charge is not an oxidation state: in a salt it's usually smaller, and in an alloy it also counts how the atoms share the space.", "Our own script averages the atoms' charges, and gives any maximum of the density on a bond between two like atoms of a non-metal or metalloid to those atoms.", "The remaining notes are on the crystal's structure and ground state.", "The gap of a halide in r²SCAN is typically 25 to 35% too narrow, by our tests."], "values": {"mean_charges_e": {"Cs": 0.92, "Sr": 1.71, "Mg": 1.78, "F": -0.89}, "mean_basin_volumes_Å3": {"Cs": 33.2, "Sr": 16.5, "Mg": 4.5, "F": 15.7}}, "structure": {"cell": {"a": 6.321, "c": 30.443}, "sites": [["Cs", "6c", 0, 0, 0.1323], ["Cs", "6c", 0, 0, 0.2821], ["Sr", "3a", 0, 0, 0], ["Mg", "3b", 0, 0, 0.5], ["Mg", "6c", 0, 0, 0.4111], ["F", "18h", 0.1373, 0.8627, 0.4575], ["F", "18h", 0.1527, 0.8473, 0.6221]], "relaxed_in": "r²SCAN", "starting_structure": "a guess, made by putting other elements into another crystal's structure, and relaxing or resizing it with learned potentials"}, "ground_state": {"method": "r²SCAN", "program": "our DFT code", "energy_above_hull_meV_per_atom": 0, "magnetic_order": "none"}, "run_times": {"this_property": ["Our DFT code, r²SCAN single point with Bader charges (20 atoms, 108 k-points): 20 s on 4 vCPUs (Intel Xeon)."]}}